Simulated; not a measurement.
{"formula": "GaAtCl", "space_group": "C2/m", "property": "orbital make-up of the electronic states", "method": {"name": "r²SCAN+rVV10, with Löwdin's projections of the states", "program": "our DFT code", "known_error": "In our tests on 61 crystals, our DFT code and VASP agreed within 0.05 eV on a centre and 1 point on a share nine times in ten, but another choice of orbitals often changes a share by 10 to 60% of itself, and typically moves a centre by 0.1 eV, or by 0.3 for an early metal's d and 0.7 for a metal's p."}, "notes": ["Our DFT code projects the states on free atoms' orbitals, made orthogonal by Löwdin's method, and our own script averages over energy, so counts and shares are approximate.", "A shell's centre is the mean energy of the middle 80% of its filled states, over all its element's atoms, and its marks are the means around their 10% and 90% points. Its count includes its share of the bonds, so a formally empty shell has one too.", "Energies are from the valence-band top, and states are counted down to −17 eV. A shell may have gaps between its marks, so its centre is a mean and needn't be a level. Weight in a distant band can pull a mark far out, and the centre too.", "The shares of the highest filled and the lowest empty state are means over any states that are degenerate with them. Those within 0.3 eV can differ, since a flatter band nearby can outweigh that state.", "The rest of the states lies in shells that aren't named, such as most elements' outer s, or in no orbital, as between the atoms.", "These states are calculated without spin–orbit coupling, which would split At 6p.", "The remaining notes are on the crystal's structure and ground state.", "Nearly all the compounds of At from which the hull is built are copies of like elements' compounds, so a missing competing phase is likelier than usual.", "Spin–orbit coupling, left out unless a result names it, is strong in At. In our r²SCAN tests it raised four astatides' formation energies by 0.2 eV per At atom, lowered KAtF₄'s by as much, and narrowed the astatides' gaps by up to 0.9 eV.", "The gap in r²SCAN+rVV10 is typically 20 to 30% too narrow, by our tests.", "With spin–orbit coupling a gap in r²SCAN+rVV10 is usually too narrow, so it needn't be nearer the real one than the gap without."], "structure": {"cell": {"a": 16.453, "b": 4.099, "c": 6.504, "beta": 107.09}, "sites": [["Ga", "4i", 0.0754, 0, 0.025], ["At", "4i", 0.3767, 0, 0.2011], ["Cl", "4i", 0.1623, 0, 0.3481]], "relaxed_in": "r²SCAN+rVV10", "starting_structure": "a guess, made by putting other elements into another crystal's structure, with its cell estimated from like compounds, by learned potentials and a fit to DFT's volumes"}, "values": {"filled_shells": {"Ga 4s": {"electrons_per_atom": 1.1, "centre_eV": -6.28, "lower_mark_eV": -11.9, "upper_mark_eV": -2.4}, "Ga 4p": {"electrons_per_atom": 1.7, "centre_eV": null, "lower_mark_eV": null, "upper_mark_eV": -1.2}, "At 6p": {"electrons_per_atom": 4.9, "centre_eV": -1.95, "lower_mark_eV": -4.3, "upper_mark_eV": -0.8}, "Cl 3p": {"electrons_per_atom": 5.4, "centre_eV": -2.58, "lower_mark_eV": -4.7, "upper_mark_eV": -1.3}}, "shares_within_0.3_eV_of_the_valence_band_top_percent": {"At 6p": 60, "Cl 3p": 17, "Ga 4p": 13, "Ga 4s": 8, "the rest": 2}, "shares_within_0.3_eV_of_the_conduction_band_bottom_percent": {"Ga 4s": 38, "At 6p": 33, "Ga 4p": 12, "Cl 3p": 7, "the rest": 10}, "shares_of_the_highest_filled_state_percent": {"At 6p": 54, "Cl 3p": 25, "Ga 4p": 11, "Ga 4s": 7, "the rest": 2}, "shares_of_the_lowest_empty_state_percent": {"Ga 4s": 37, "At 6p": 34, "Ga 4p": 14, "Cl 3p": 4, "the rest": 11}}, "ground_state": {"method": "r²SCAN+rVV10", "program": "our DFT code", "energy_above_hull_meV_per_atom": 5, "magnetic_order": "none"}, "notes_on_the_results": {"notes": ["Part of Ga 4p lies far down, among the s bands, which pull its lower mark down to −14.8 eV, and can pull its centre too, which comes out at −4.60 eV, so neither is given as a value."]}, "run_times": {"this_property": ["Our DFT code, r²SCAN+rVV10 single point with density of states (6 atoms, 196 k-points, 1,764-point k-mesh for the density of states): 48 s on 16 vCPUs (Intel Xeon)."]}}